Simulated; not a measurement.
{"formula": "LiLuF4", "space_group": "I4_1/a", "property": "the elastic constants, and the bulk, shear and Young's moduli", "method": {"name": "small strains, starting from the crystal as relaxed in LAK", "program": "VASP 6.6.1", "run_in": "LAK", "as_run": ["VASP strained the relaxed crystal, in LAK."], "in_general": "The cell is strained slightly along each independent direction, its atoms are relaxed, and the elastic constants are read from the stresses, in the ground state's own method and magnetic order. The moduli are Hill's means for a dense polycrystal at 0 K. They say how a perfect crystal gives at first, and nothing of when it yields or breaks. Our DFT code, VASP or ABINIT gives the forces and stresses, and our own scripts fit the constants to them. Outside our DFT code they also relax the atoms, and they correct VASP's stress for its cutoff."}, "notes": ["VASP strained the relaxed crystal, in LAK."], "caution": "Some of these results are doubtful; see the notes after them.", "structure": {"origin_choice": 2, "cell": {"a": 5.126, "c": 10.569}, "sites": [["Li", "4a", 0, 0.25, 0.125], ["Lu", "4b", 0, 0.25, 0.625], ["F", "16f", 0.1645, 0.0319, 0.7943]], "relaxed_in": "LAK", "starting_structure": "a guess, made by putting other elements into another crystal's structure, and relaxing or resizing it with learned potentials"}, "values": {"bulk_modulus_in_GPa": null, "shear_modulus_in_GPa": null, "Young's_modulus_in_GPa": null}, "notes_on_the_results": {"notes": ["Stiffness: no reliable result. Two cells with opposite strains lie on average 0.25 meV per atom lower than they would if their stress were linear in the strain, so the stresses give no reliable elastic constants. That happens where the atoms are about to shift off their places, and any strain of that kind tips them.", "A linear fit to the stresses all the same gives, in GPa, C₁₁ = 142, C₁₂ = 64.6, C₁₃ = 74.2, C₃₃ = 191, C₄₄ = 43.9, C₆₆ = 26.0, C₁₆ = 13.2 (atoms relaxed under strains of about 1%, x along a and y in the plane of a and b). Hill's mean of those gives a bulk modulus of 98.8 GPa and a shear modulus of 37.4 GPa. These numbers may be far off, and don't count as results."]}, "run_times": {"this_calculation": ["The learned potential PET-OMat, finite-difference Hessian to precondition DFT's relaxation, 5 runs (12 atoms): 9 to 11 s each on 4 vCPUs (Intel Xeon), summing to 50 s.", "VASP, LAK relaxation in a fixed cell for the elastic constants, 5 runs (12 atoms, 128 k-points): from 3.5 min (2 steps) to 21 min (7 steps) on 16 vCPUs, summing to 59 min.", "Together these used 16 vCPU-hours."]}}